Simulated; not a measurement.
{"formula": "ZnSb2F12", "space_group": "P-1", "property": "dielectric response", "method": {"name": "r²SCAN perturbation theory for the field, and r²SCAN+rVV10 finite displacements for the vibrations, at 0 K", "program": "dft", "known_error": "In our tests against measurements, in r²SCAN, electronic permittivities of main-group and closed-shell compounds were typically 4% too high (65 crystals), and static ones under 20 were 4% off (85, mostly measured at room temperature)."}, "notes": ["The indices and the reflectance, at normal incidence, hold well below the gap and above the vibrations, and the polarisability is by Clausius and Mossotti's relation. A single permittivity is a mean over directions, and the single index and the reflectance follow from the mean electronic permittivity. The principal indices are listed lowest first, and the birefringence is their spread.", "Tensors have x along a and y in the plane of a and b, and a Born tensor is that of the atom at its site's listed position, with a row for each direction of the field. An element's sites are numbered in the structure's order.", "The listed frequencies are harmonic, at Γ and transverse, with each degenerate set given once. Stability away from Γ wasn't calculated.", "The values leave out spin–orbit coupling.", "The remaining notes are on the crystal's structure and ground state.", "The gap of a halide in r²SCAN+rVV10 is typically 25 to 35% too narrow, by our tests."], "structure": {"cell": {"a": 4.925, "b": 5.368, "c": 8.499, "alpha": 74.48, "beta": 89.79, "gamma": 62.98}, "sites": [["Zn", "1a", 0, 0, 0], ["Sb", "2i", 0.2621, 0.5117, 0.7331], ["F", "2i", -0.0002, 0.7324, 0.8714], ["F", "2i", 0.036, 0.2588, 0.4489], ["F", "2i", 0.068, 0.2632, 0.8011], ["F", "2i", 0.4539, 0.7454, 0.7134], ["F", "2i", 0.4595, 0.7435, 0.061], ["F", "2i", 0.4606, 0.7447, 0.3698]], "relaxed_in": "r²SCAN+rVV10", "starting_structure": "a guess, made by putting other elements into another crystal's structure, and relaxing or resizing it with learned potentials"}, "values": {"static_permittivity": 4.99, "electronic_permittivity": 2.23, "ionic_permittivity": 2.76, "refractive_index": 1.49, "principal_refractive_indices": [1.493, 1.494, 1.497], "birefringence": 0.004, "reflectance_below_the_gap": 0.039, "electronic_polarisability_Å3_per_formula_unit": 13.3, "static_permittivity_tensor": [[4.9, -0.08, 0.03], [-0.08, 5.14, -0.04], [0.03, -0.04, 4.94]], "electronic_permittivity_tensor": [[2.23, 0, 0], [0, 2.24, 0], [0, 0, 2.23]], "born_charges_e": [{"site": "Zn", "mean": 2.43, "tensor": [[2.38, -0.07, -0.24], [0.05, 2.61, -0.07], [0.21, -0.05, 2.29]]}, {"site": "Sb", "mean": 4.21, "tensor": [[4.22, 0.04, 0.13], [-0.05, 4.12, 0.04], [-0.18, 0.03, 4.28]]}, {"site": "F1", "mean": -1.02, "tensor": [[-0.73, 0.1, 0.1], [0.1, -1.36, -0.53], [0.08, -0.49, -0.97]]}, {"site": "F2", "mean": -0.79, "tensor": [[-0.72, 0.05, -0.17], [0.06, -0.66, 0.09], [-0.18, 0.1, -0.98]]}, {"site": "F3", "mean": -1.04, "tensor": [[-1.27, -0.42, 0.4], [-0.4, -0.9, 0.28], [0.37, 0.26, -0.94]]}, {"site": "F4", "mean": -0.78, "tensor": [[-0.91, -0.18, -0.02], [-0.19, -0.78, -0.02], [0.03, 0.01, -0.64]]}, {"site": "F5", "mean": -1.01, "tensor": [[-1.06, 0.31, -0.39], [0.3, -0.87, 0.31], [-0.35, 0.28, -1.1]]}, {"site": "F6", "mean": -0.79, "tensor": [[-0.72, 0.14, 0.08], [0.16, -0.86, -0.13], [0.12, -0.17, -0.8]]}], "infrared_active_frequencies_cm-1": [92, 103, 111, 160, 162, 174, 190, 202, 228, 249, 259, 271, 303, 324, 340, 513, 524, 585, 678, 680, 692], "permittivity_that_each_adds": [0.14, 0.03, 0.08, 0.23, 0.32, 0.32, 0.1, 0.21, 0.22, 0.23, 0.13, 0.06, 0.09, 0.12, 0.05, 0.08, 0.07, 0.11, 0.05, 0.06, 0.05], "other_optical_frequencies_cm-1": [78, 83, 97, 126, 133, 167, 189, 206, 216, 260, 281, 284, 300, 314, 333, 480, 490, 628, 676, 681, 707], "highest_polar_longitudinal_frequency_cm-1": 724}, "ground_state": {"method": "r²SCAN+rVV10", "program": "dft", "energy_above_hull_meV_per_atom": 0, "magnetic_order": "none"}, "notes_on_the_results": {"notes": ["Light that passes straight through the layers has indices of 1.494 and 1.497, which differ by 0.003.", "For a field straight across the layers the static permittivity is 4.94. Of the 2.76 that the ions add to the mean permittivity, 0.32 comes from the vibration at 174 cm⁻¹ (kinetic energy 64% F and 36% Zn), 0.32 from that at 162 cm⁻¹ (53% F and 45% Zn) and 0.23 from that at 160 cm⁻¹ (80% F and 19% Zn). The lowest vibration that adds 0.1 or more is at 92 cm⁻¹ (77% F and 21% Zn), and adds 0.14. The polar vibrations' mean frequency, weighted by what each adds and taken over inverse squares, is 186 cm⁻¹.", "The lowest optical vibration's kinetic energy is 53% F and 47% Sb, and the highest one's 82% F and 18% Sb.", "The structure's symmetry forbids piezoelectricity."]}, "run_times": {"this_property": ["r²SCAN+rVV10 finite-difference Γ-point phonons with their ground state (15 atoms, 60 k-points): 63 s on 16 vCPUs (AMD EPYC).", "r²SCAN DFPT permittivity and Born charges with their ground state (15 atoms, 60 k-points, further k-points of its own for the field's response): 17 s on 16 vCPUs (AMD EPYC).", "Together these used 21 vCPU-minutes."]}}